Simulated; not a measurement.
{"material": "P-43m Cu₃TaS₄(110) on Pnma K₂SO₄(001)", "family": "junctions of semiconductors and insulators", "design": {"substrate": "K2SO4", "film": "Cu3TaS4", "fit": 1}, "method": "One abrupt interface between two stoichiometric slabs in vacuum, at 0 K, with the film strained to the substrate. Indices are on the axes of each space group's standard setting. Each crystal was relaxed beforehand in r²SCAN+rVV10 in VASP. The learned potential PET-MAD ranked its faces and endings, and with D3 chose the arrangement, and but for magnetic metals and some other magnets set the film's thinning and inner displacements and each slab's far face, which DFT holds as they are. r²SCAN+rVV10 in our DFT code (PAW, 480 eV, dipole correction) relaxed up to 6 Å on each side of the interface, and the same atoms of each slab alone, for up to three pairs of endings. The values are those of the pair with the highest work of separation less the cost of its two cuts, which is the potential's less what the bare slabs gain in DFT. That pair's bare film is then compared, by its shape, with a table, made once beforehand, of the substrates that this library's calculations relaxed for the same cut of its face. Here the most like of them lies clearly above the lowest in a cell that tiles this one, of those with no more paired anions. So the film is also started from that lowest slab, strained to fit, and relaxed and run in the same way as the search's. It ends 0.16 J/m² lower, so the work of separation, the film's bare levels and the dipole are that film's. The field that carries the film's band edges to the interface in the joined cell is still fitted with the search's own film. Band edges are those of the unstrained bulk crystals in HSE06, plus any spin–orbit shift, lined up by the atoms' potentials in each slab's middle, and followed to the interface along any field there. The spin–orbit shifts of Cu₃TaS₄ are from r²SCAN in VASP.", "check_against_measurements": {"summary": "The valence offsets were compared with published measurements on 103 pairs, whatever face was measured, and the conduction offsets on 40, many of them derived from measured gaps. They were 0.91 and 0.93 eV off (root mean square). Half of the valence offsets were within 0.38 eV, but 19 missed by over 1 eV, and the worst by 3.9 eV. Sorted afterwards, those with a face that is said to be made neutral by a partly filled plane, or with a warning of a field, did no better than predicting no change, and those with a gap of over 6 eV were about 1.2 eV off. The work and the dipole are unchecked. About a fifth of the library was added after this comparison: most of its magnets, ordered alloys and semimetals, every crystal of over 24 atoms, and those with Pr, Nd or a noble gas.", "properties": {"valence offset": {"bar": "missed, with a mean error in a change of 0.92 eV, against a bar of 0.35 and 1.76 for predicting no change", "least_change_taken_as_resolved": "0.95 eV"}, "conduction offset": {"bar": "missed, with a mean error in a change of 0.70 eV, against a bar of 0.35 and 1.42 for predicting no change", "least_change_taken_as_resolved": "0.95 eV"}}}, "warnings": ["Only those faces of K₂SO₄ that have small cells were tried, so it may have one of lower energy.", "Nothing tests how far the two crystals would react in time, or whether this interface could be grown. Other faces, endings or oxygen contents can give very different values."], "caution": "Some of these results are doubtful; see the notes after them.", "substrate": {"formula": "K2SO4", "space_group": "Pnma", "lattice_lengths_A": [7.375, 5.676, 9.922], "face": "(001)", "cells_in_the_ending": 1, "outer_planes_before_relaxing": "K, O₂ at 0.5 Å, KSO₂ at 1.2 Å, KSO₂ at 2.8 Å", "on_the_relaxed_bare_face": "each element's outermost atom lies at a depth of 0.0 Å for K, 0.4 Å for O and 1.1 Å for S", "hse06_gap_eV": 7.58, "r2scan_rvv10_gap_without_spin_orbit_coupling_eV": 6.41, "spin_orbit_coupling_included": false, "bare_ionisation_energy_eV": 6.35, "bare_electron_affinity_eV": -1.24}, "film": {"formula": "Cu3TaS4", "space_group": "P-43m", "lattice_lengths_A": [5.448, 5.448, 5.448], "face": "(110)", "cells_in_the_ending": 1, "outer_planes_before_relaxing": "CuS, CuTaS₂ at 1.9 Å (the cut goes through a plane of Cu₂S₂, and leaves it partly filled, with CuS)", "on_the_relaxed_bare_face": "each element's outermost atom lies at a depth of 0.0 Å for S, 1.7 Å for Ta and 1.8 Å for Cu", "note": "The lattice lengths are the unstrained crystal's, and the bare levels the strained film's.", "hse06_gap_eV": 2.85, "r2scan_rvv10_gap_without_spin_orbit_coupling_eV": 2.06, "spin_orbit_coupling_included": true, "bare_ionisation_energy_eV": 7.81, "bare_electron_affinity_eV": 4.97}, "fit": "1 cell of Cu₃TaS₄(110) on 1 of K₂SO₄(001), with [001] along [010], in 41.9 Å² and 96 atoms; the film is strained by +4.2% and −4.3% in the plane and +0.6% along its normal", "values": {"valence_offset_eV": 2.34, "conduction_offset_eV": -2.39, "work_of_separation_J_per_m2": 0.57, "shortest_distance_across_A": 1.94, "interface_dipole_eV": 3.81, "alignment": "straddling (type I), with the lower conduction edge in Cu₃TaS₄ and the higher valence edge in Cu₃TaS₄"}, "standard_errors": {}, "definitions": {"valence_offset_eV": "The film's valence edge less the substrate's.", "conduction_offset_eV": "The film's conduction edge less the substrate's.", "work_of_separation_J_per_m2": "The energy to part the interface into two relaxed slabs, with the film still strained.", "shortest_distance_across_A": "The shortest distance between an atom of the substrate and one of the film.", "interface_dipole_eV": "How far joining raises the film's levels against the substrate's, from where a common vacuum level puts them."}, "search": ["the learned potential PET-MAD, with D3's dispersion, relaxed 32 placings, and has a work of separation of 0.75 J/m² for this one, against its own bare slabs", "K₂SO₄ ends, before relaxing and in one cell of its face, in K, O₂ at 0.5 Å, KSO₂ at 1.2 Å, KSO₂ at 2.8 Å", "Cu₃TaS₄ ends, before relaxing and in one cell of its face, in CuS, CuTaS₂ at 1.9 Å (the cut goes through a plane of Cu₂S₂, and leaves it partly filled, with CuS)"], "other_endings": [], "bonding": "shortest distance across 1.94 Å (Cu–O, the film's atom first); contacts within 1.17 times their covalent radii and 0.7 Å of both atoms' shortest: Cu–O 2.4 per nm² at 1.94 Å, S–K 7.2 per nm² at 3.02–3.55 Å", "structure": {"cell_A": [[5.676, 0.0, 0.0], [0.0, 7.375, 0.0], [0.0, 0.0, 53.76]], "symbols": "K O O K O S O O S O K O O K K O O K O S O O S O K O O K K O O K O S O O S O K O O K K O O K O S O O S O K O O K Cu S Cu Ta S S S Cu Cu S Cu Ta S S S Cu Cu S Cu Ta S S S Cu Cu S Cu Ta S S S Cu Cu S Cu Ta S S S Cu", "substrate_atoms": 56, "positions_from_the_learned_potential_A": [[1.42, 7.1, 7.1], [5.47, 5.11, 7.53], [3.04, 5.12, 7.53], [4.25, 2.58, 8.17], [4.25, 7.16, 8.04], [4.25, 5.68, 8.16], [1.42, 2.08, 8.33], [4.25, 5.28, 9.6], [1.42, 1.68, 9.76], [1.42, 0.21, 9.9], [1.42, 4.9, 9.88], [0.21, 2.25, 10.42], [2.62, 2.25, 10.42], [4.26, 0.11, 11.0], [4.26, 3.79, 11.97], [0.21, 5.93, 12.5], [2.63, 5.93, 12.5], [1.42, 1.25, 13.08], [1.42, 3.93, 13.14], [1.42, 5.41, 13.18], [4.26, 1.48, 13.37], [1.42, 5.9, 14.58], [4.26, 1.97, 14.77], [4.26, 3.44, 14.81], [4.26, 6.12, 14.87], [5.47, 1.45, 15.45], [3.05, 1.45, 15.45], [1.42, 3.6, 15.98], [1.42, 7.29, 16.93], [5.47, 5.14, 17.46], [3.05, 5.14, 17.46], [4.26, 2.44, 18.04], [4.26, 7.13, 18.1], [4.26, 5.66, 18.14], [1.42, 2.21, 18.33], [4.26, 5.17, 19.54], [1.42, 1.72, 19.73], [1.42, 0.25, 19.77], [1.42, 4.94, 19.83], [0.21, 2.24, 20.41], [2.63, 2.24, 20.41], [4.25, 0.11, 20.89], [4.26, 3.77, 21.91], [0.22, 5.96, 22.38], [2.63, 5.9, 22.35], [1.41, 1.29, 23.13], [1.37, 3.95, 23.08], [1.42, 5.43, 23.08], [4.15, 1.59, 23.53], [1.45, 5.96, 24.46], [4.32, 2.19, 24.89], [4.16, 3.65, 24.84], [4.26, 6.33, 24.51], [5.62, 1.79, 25.43], [3.21, 1.63, 25.76], [1.5, 3.82, 26.14], [3.73, 0.95, 46.18], [4.97, 6.56, 46.66], [0.67, 6.21, 44.8], [3.51, 6.14, 44.89], [2.14, 0.66, 44.65], [2.09, 4.35, 44.83], [4.85, 6.06, 43.0], [3.37, 4.27, 42.9], [3.51, 0.53, 42.8], [4.88, 2.43, 42.77], [0.67, 2.45, 40.9], [3.53, 2.44, 40.9], [2.14, 4.28, 40.9], [2.13, 0.61, 40.91], [4.89, 2.44, 39.04], [3.46, 0.6, 38.97], [3.47, 4.29, 38.96], [4.89, 6.13, 38.9], [0.67, 6.14, 37.03], [3.53, 6.13, 37.03], [2.14, 0.6, 37.03], [2.13, 4.3, 37.03], [4.89, 6.13, 35.16], [3.46, 4.29, 35.09], [3.47, 0.6, 35.09], [4.89, 2.45, 35.02], [0.67, 2.45, 33.15], [3.53, 2.44, 33.15], [2.14, 4.28, 33.15], [2.13, 0.61, 33.16], [4.88, 2.46, 31.29], [3.45, 0.6, 31.19], [3.44, 4.31, 31.22], [4.85, 6.15, 31.11], [0.7, 6.2, 29.33], [3.54, 6.12, 29.2], [2.18, 0.64, 29.23], [2.1, 4.33, 29.33], [5.0, 6.25, 27.44], [3.51, 0.61, 27.38]], "relaxed_positions_A": [[1.42, 7.1, 7.1], [5.47, 5.11, 7.53], [3.04, 5.12, 7.53], [4.25, 2.58, 8.17], [4.25, 7.16, 8.04], [4.25, 5.68, 8.16], [1.42, 2.08, 8.33], [4.25, 5.28, 9.6], [1.42, 1.68, 9.76], [1.42, 0.21, 9.9], [1.42, 4.9, 9.88], [0.21, 2.25, 10.42], [2.62, 2.25, 10.42], [4.26, 0.11, 11.0], [4.26, 3.79, 11.97], [0.21, 5.93, 12.5], [2.63, 5.93, 12.5], [1.42, 1.25, 13.08], [1.42, 3.93, 13.14], [1.42, 5.41, 13.18], [4.26, 1.48, 13.37], [1.42, 5.9, 14.58], [4.26, 1.97, 14.77], [4.26, 3.44, 14.81], [4.26, 6.12, 14.87], [5.47, 1.45, 15.45], [3.05, 1.45, 15.45], [1.42, 3.6, 15.98], [1.42, 7.29, 16.93], [5.47, 5.14, 17.46], [3.05, 5.14, 17.46], [4.26, 2.44, 18.04], [4.26, 7.13, 18.1], [4.26, 5.66, 18.14], [1.42, 2.21, 18.33], [4.26, 5.17, 19.54], [1.42, 1.72, 19.73], [1.42, 0.25, 19.77], [1.42, 4.94, 19.83], [0.21, 2.24, 20.41], [2.63, 2.24, 20.41], [4.25, 0.11, 20.9], [4.26, 3.77, 21.91], [0.21, 5.96, 22.37], [2.62, 5.9, 22.34], [1.41, 1.29, 23.13], [1.38, 3.94, 23.05], [1.41, 5.42, 23.06], [4.15, 1.57, 23.52], [1.44, 5.94, 24.45], [4.33, 2.19, 24.86], [4.15, 3.65, 24.79], [4.26, 6.32, 24.51], [5.63, 1.81, 25.41], [3.22, 1.63, 25.75], [1.53, 3.82, 26.14], [3.73, 0.96, 46.19], [4.97, 6.57, 46.68], [0.68, 6.22, 44.81], [3.52, 6.14, 44.9], [2.14, 0.67, 44.67], [2.1, 4.35, 44.84], [4.85, 6.06, 43.01], [3.37, 4.27, 42.91], [3.52, 0.53, 42.81], [4.88, 2.44, 42.78], [0.68, 2.45, 40.92], [3.53, 2.45, 40.92], [2.14, 4.29, 40.92], [2.13, 0.61, 40.92], [4.89, 2.45, 39.05], [3.47, 0.61, 38.98], [3.47, 4.29, 38.98], [4.89, 6.14, 38.91], [0.68, 6.14, 37.04], [3.53, 6.14, 37.04], [2.14, 0.6, 37.04], [2.13, 4.3, 37.05], [4.89, 6.14, 35.18], [3.47, 4.29, 35.11], [3.47, 0.6, 35.1], [4.89, 2.45, 35.04], [0.68, 2.45, 33.17], [3.53, 2.45, 33.17], [2.14, 4.29, 33.17], [2.13, 0.61, 33.17], [4.89, 2.46, 31.3], [3.47, 0.61, 31.2], [3.45, 4.31, 31.23], [4.86, 6.15, 31.12], [0.7, 6.19, 29.33], [3.54, 6.12, 29.22], [2.19, 0.65, 29.23], [2.11, 4.33, 29.33], [4.98, 6.27, 27.44], [3.49, 0.62, 27.38]], "largest_force_eV_per_A": 0.031}, "notes_on_the_results": {"warnings": ["Alone, the slab of Cu₃TaS₄ has states deep in its gap, as a face that isn't fully reconstructed does. Its bare levels, the dipole and the work may therefore be far from a real surface's, and so may the line-up where the crystals hardly bond.", "Alone, the slab of Cu₃TaS₄ has rearranged, moving an atom of Cu by 3.8 Å. Its bare levels are that slab's, and the work is measured against it.", "The joined cell is the search's own, and wasn't started again from the lower bare film, so it may not be the lowest. A lower one would have a higher work, and could have another line-up and dipole.", "The comparison with measurements had each search's own bare slabs and joined cell, so it doesn't test a work that is found this way."]}, "run_times": ["structure search with the learned potential PET-MAD and D3 (96 atoms): 239 s on 16 vCPUs (AMD EPYC).", "r²SCAN+rVV10 potentials and edges of a bulk crystal in our DFT code, 2 runs (8 to 28 atoms): 9 to 11 s each on 16 vCPUs (AMD EPYC).", "HSE06 band edges of a bulk crystal in our DFT code (28 atoms): 6 s on 60 vCPUs (AMD EPYC).", "HSE06 band edges of a bulk crystal in our DFT code (8 atoms): 15 s on 16 vCPUs (AMD EPYC).", "r²SCAN+rVV10 relaxation of a slab in our DFT code, 3 runs (40 to 96 atoms): 49 to 405 s each on 16 vCPUs (Intel Xeon).", "r²SCAN+rVV10 single point of a slab in our DFT code, 3 runs (40 to 96 atoms): 42 to 202 s each on 16 vCPUs (Intel Xeon).", "r²SCAN+rVV10 relaxation of the film that starts from the table's slab in our DFT code (40 atoms): 44 s on 16 vCPUs (Intel Xeon).", "r²SCAN+rVV10 single point of the film that starts from the table's slab in our DFT code (40 atoms): 49 s on 16 vCPUs (Intel Xeon).", "HSE06 band edges of K₂SO₄, at listed points and over the zone, in our DFT code (28 atoms): 18 s on 16 vCPUs (AMD EPYC).", "HSE06 band edges of Cu₃TaS₄, at listed points and over the zone, in our DFT code (8 atoms): 20 s on 16 vCPUs (AMD EPYC)."]}